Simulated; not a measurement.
{"reaction": "Rh(acac)(cod) + SiCl4 → Rh(cod)Cl + SiCl3OC(CH3)(CHC(CH3)(O))", "what": "Exchange of ligands in the gas: acac on Rh changes places with Cl on the Si of SiCl4.", "abbreviations": {"acac": "acetylacetonate, C5H7O2", "cod": "1,5-cyclooctadiene, C8H12"}, "about": "One reaction of two uncharged molecules in the gas. The first is a precursor for atomic layer or chemical vapour deposition, a fragment of one or the product of its earlier exchanges, and the other a co-reactant, etchant, by-product or radical that it may meet. Such reactions run where doses overlap, and are only analogues of those on a surface. The reaction was listed by rule, so the same pair may react faster in another way, and its molecules may never have been made. Each is taken as a monomer, though some, such as BH3 and many of Al's, dimerise. Formulas show which atoms are joined, and no multiple bonds.", "method": {"program": "PySCF 2.15.1, in Gaussian basis sets with density fitting. Elements beyond Kr have scalar-relativistic core potentials, and lighter ones no relativity.", "search": "The learned potential OrbMol-v2 searched each molecule's shapes, conformers and spins. It sought the path from random guesses with the bonds half made, and by drawing the free molecules together, and followed each saddle down on both sides. Isomers of one complex are taken to interconvert freely.", "structures": "The lowest few forms of each molecule and the lowest path's saddles were relaxed in ωB97X-D3(BJ), in def2-TZVP with def2-SVP on C and H. So were that path's intermediates, and the reactants' complex and the deepest one where the potential binds them by over 34 kJ/mol, in one whole spin. That functional also gave the harmonic vibrations (by finite differences), the dipoles, the Mayer bond orders and the Hirshfeld charges, whose free atoms are spherical, spin-restricted Hartree–Fock ones.", "energies": "Single points on those structures in def2-TZVPD, with no counterpoise correction. ωB97M-V is the main method, and each molecule has the spin that is lowest in it. Open shells are unrestricted, and so is a singlet saddle, pair's complex or molecule with a partly filled d shell, where ωB97X-D3(BJ) finds that lower. Those states were tested for stability only in that functional, from which the others start. The d⁰ molecules of Cr, Ru and Os were tested too, unless a doubt says otherwise, but are taken as open shells only where all four functionals prefer that by 8 kJ/mol or more, since exact exchange favours it. Other singlet molecules are restricted and untested. r²SCAN has no exact exchange, and usually puts barriers too low. Spin–orbit coupling is left out, but for the levels of free O, OH and halogen atoms, which are from separate first-order PBE0 runs in our DFT code.", "thermal_terms": "Ideal gases at 1 bar, of rigid rotors with unscaled harmonic vibrations, each in one conformer. The entropy of modes under about 100 cm⁻¹ is damped by Grimme's formula. All the methods share these terms.", "rates": "Transition-state theory from the free reactants over each saddle, with Eckart's tunnelling. That is in series with their meeting, as hard spheres 5 Å across, and with the products' parting, by detailed balance with such a meeting (or for a single product, with its falling apart at kT/h). They're forward rates, in the limit of high pressure, with any complex in a steady state. An error of 10 kJ/mol changes one eightfold at 300 °C. The shared entropies' error can be tenfold too, and isn't in the spread."}, "known_errors": ["Against measurements on small molecules, ωB97M-V missed three of our five marks. Its reaction enthalpies are off by 7 kJ/mol on average (8%) in 27 cases with no transition metal, which passed, and by 20 (24%) in 14 with one, which missed. Its 16 rates of abstraction are off threefold on average, which passed. Its 12 other rates are off twentyfold, and their changes between like cases by 106%, which missed. The worst are its only two of transition metals: Ti(NMe2)4 with NH3 is ten million times too slow, for no known reason, and Fe(CO)4 with H2, which changes spin, 20,000 times too fast. Its 20 activation energies are off by 7 kJ/mol (42%), which missed. In that order CCSD(T), which lacks that Ti case, is off by 6%, 16%, elevenfold, eightfold and 21%. Four more cases have no calculated rate. Nearly all the rates are of silanes and germanes, and none is of Mo, W, Ru, Rh or Ir, nor of an exchange between centres, a silylation, an addition to an oxo or a transfer of O.", "In 47 random cases with a rate, most of them small, a separate search from other random starts gave one over ten times higher in 1 (2%), by 300,000 times, and over ten times lower in 2.", "DFT refines only the potential's lowest saddle for a stage, unless that fails. "], "molecules": {"Rh(acac)(cod)": {"spin": "singlet", "reacting_bonds": ["Rh–O 2.05 Å, order 0.35; summed over that group's 2 donor atoms, 0.70"], "charges_e": ["Rh +0.34"], "dipole_D": 0.47, "symmetry_number": 2}, "SiCl4": {"spin": "singlet", "reacting_bonds": ["Si–Cl 2.02 Å, order 1.25"], "charges_e": ["Si +0.34"], "dipole_D": 0.01, "symmetry_number": 12}, "Rh(cod)Cl": {"spin": "singlet", "reacting_bonds": ["Rh–Cl 2.27 Å, order 0.83"], "charges_e": ["Rh +0.36"], "dipole_D": 5.62, "symmetry_number": 1}, "SiCl3OC(CH3)(CHC(CH3)(O))": {"spin": "singlet", "reacting_bonds": ["Si–O 1.72 Å, order 0.93; summed over that group's 2 donor atoms, 1.65"], "charges_e": ["Si +0.38"], "dipole_D": 8.16, "symmetry_number": 1}}, "reaction_enthalpy_at_298_K_kJ_mol": {"ωB97M-V": 70.6, "PW6B95-D3(BJ)": 62.2, "PBE0-D3(BJ)": 66.4, "r²SCAN-D4": 75.6, "range": "13.4 kJ/mol, 20% of their mean size", "signs": "agree"}, "of_which_zero_point_kJ_mol": -0.1, "reaction_entropy_at_298_K_J_mol_K": 32.6, "ωB97M-V_reaction_free_energy_at_1_bar_kJ_mol": {"100 °C": 58.6, "200 °C": 55.6, "300 °C": 52.6, "400 °C": 49.6}, "paths": [{"whole_spin": "singlet", "tries": 288, "path": "The lowest found. A lower one may exist.", "stages": [{"saddle_between": "the reactants' complex and an intermediate with both the old and the new bonds, by descents on the potential, whose saddle is like this one", "imaginary_mode_cm-1": "141i", "enthalpy_over_the_free_reactants_at_298_K_kJ_mol": {"ωB97M-V": 35.7, "PW6B95-D3(BJ)": 40.2, "PBE0-D3(BJ)": 45.4, "r²SCAN-D4": 51.6, "range": "15.9 kJ/mol, 37% of their mean size", "signs": "agree"}, "of_which_zero_point_kJ_mol": 1.4, "entropy_at_298_K_J_mol_K": -183.5, "parting": ["Rh–O 2.10 Å, order 0.32; summed over that group's 2 donor atoms, 0.52", "Si–Cl 2.05 Å, order 1.12"], "forming": ["Rh–Cl 2.92 Å, order 0.15", "Si–O 2.25 Å, order 0.28"], "charge_on_the_first_reactants_atoms_e": 0.12, "structure_Å": "Rh 0.00 0.00 0.00; C 0.82 0.21 -4.28; H 1.32 -0.70 -4.65; H 1.56 1.01 -4.17; H 0.05 0.49 -5.02; C 0.19 -0.12 -2.94; O 0.83 0.23 -1.92; C -1.06 -0.81 -2.94; H -1.64 -0.81 -3.86; C -1.50 -1.62 -1.91; C -2.79 -2.39 -2.02; H -2.60 -3.46 -1.89; H -3.45 -2.07 -1.20; H -3.28 -2.22 -2.98; O -0.82 -1.80 -0.80; C 1.08 1.57 0.86; H 2.06 1.58 0.36; C -0.01 2.07 0.11; H 0.22 2.43 -0.90; C -1.31 2.60 0.68; H -1.17 3.61 1.10; H -2.01 2.70 -0.16; C -1.90 1.64 1.72; H -1.56 1.90 2.74; H -3.00 1.74 1.74; C -1.54 0.19 1.43; H -2.35 -0.44 1.06; C -0.44 -0.46 2.00; H -0.50 -1.56 2.06; C 0.60 0.17 2.91; H 1.44 -0.53 2.97; H 0.20 0.27 3.94; C 1.10 1.52 2.38; H 2.12 1.70 2.74; H 0.50 2.35 2.78; Cl -1.44 -3.94 0.91; Si 0.23 -3.70 -0.25; Cl 0.14 -4.12 -2.25; Cl 1.23 -5.44 0.36; Cl 1.69 -2.37 0.30"}, {"saddle_between": "an intermediate with both the old and the new bonds and the products' complex, by descents on the potential, whose saddle is like this one", "imaginary_mode_cm-1": "75i", "enthalpy_over_the_free_reactants_at_298_K_kJ_mol": {"ωB97M-V": 10.8, "PW6B95-D3(BJ)": 15.3, "PBE0-D3(BJ)": 21.8, "r²SCAN-D4": 28.2, "range": "17.4 kJ/mol, 91% of their mean size", "signs": "agree"}, "of_which_zero_point_kJ_mol": 2.6, "entropy_at_298_K_J_mol_K": -187.2, "parting": ["Rh–O 2.14 Å, order 0.23", "Si–Cl 2.76 Å, order 0.33"], "forming": ["Rh–Cl 2.37 Å, order 0.63", "Si–O 1.65 Å, order 1.07"], "charge_on_the_first_reactants_atoms_e": 0.27, "structure_Å": "Rh 0.00 0.00 0.00; C 0.46 0.44 -4.42; H -0.22 -0.13 -5.06; H 1.46 0.41 -4.88; H 0.11 1.48 -4.34; C 0.49 -0.21 -3.06; O -0.01 0.38 -2.10; C 1.15 -1.52 -2.95; H 2.03 -1.68 -3.59; C 0.76 -2.53 -2.15; C 1.54 -3.79 -1.93; H 0.92 -4.66 -2.20; H 2.47 -3.79 -2.52; H 1.78 -3.86 -0.86; O -0.39 -2.46 -1.43; C 2.10 0.11 0.08; H 2.47 -0.19 -0.90; C 1.54 1.40 0.18; H 1.51 2.00 -0.74; C 1.39 2.20 1.45; H 2.36 2.65 1.74; H 0.71 3.04 1.24; C 0.80 1.36 2.60; H 1.60 0.89 3.19; H 0.26 2.02 3.30; C -0.15 0.30 2.07; H -1.22 0.46 2.27; C 0.24 -1.03 1.79; H -0.56 -1.78 1.80; C 1.64 -1.58 1.90; H 1.65 -2.55 1.39; H 1.89 -1.79 2.96; C 2.69 -0.65 1.26; H 3.55 -1.25 0.92; H 3.09 0.06 2.00; Cl -2.26 -0.69 -0.12; Si -1.92 -2.68 -2.00; Cl -1.57 -4.17 -3.42; Cl -2.71 -1.27 -3.22; Cl -3.17 -3.66 -0.74"}], "lowest_complexes_found": [{"what": "the products' complex", "enthalpy_over_the_free_reactants_at_298_K_kJ_mol": {"ωB97M-V": -44.2, "PW6B95-D3(BJ)": -51.1, "PBE0-D3(BJ)": -41.4, "r²SCAN-D4": -31.5, "range": "19.6 kJ/mol, 47% of their mean size", "signs": "agree"}, "entropy_at_298_K_J_mol_K": -179.6, "parting": ["Rh–O 4.12 Å, order 0.00", "Si–Cl 2.40 Å, order 0.58"], "forming": ["Rh–Cl 2.40 Å, order 0.47", "Si–O 1.77 Å, order 0.85; summed over that group's 2 donor atoms, 1.68"], "other_bonds_between_the_two": ["Rh–Cl 2.40 Å, order 0.48"], "charge_on_the_first_reactants_atoms_e": 0.37}, {"what": "an intermediate with both the old and the new bonds", "enthalpy_over_the_free_reactants_at_298_K_kJ_mol": {"ωB97M-V": 15.2, "PW6B95-D3(BJ)": 17.6, "PBE0-D3(BJ)": 24.2, "r²SCAN-D4": 31.7, "range": "16.5 kJ/mol, 74% of their mean size", "signs": "agree"}, "entropy_at_298_K_J_mol_K": -177.9, "parting": ["Rh–O 2.13 Å, order 0.25; summed over that group's 2 donor atoms, 0.27", "Si–Cl 2.42 Å, order 0.60"], "forming": ["Rh–Cl 2.41 Å, order 0.54", "Si–O 1.68 Å, order 0.99"], "charge_on_the_first_reactants_atoms_e": 0.3}]}], "rates": {"°C": [100, 200, 300, 400], "log10_rate_constant_cm3_per_molecule_and_s": {"ωB97M-V": [-21.1, -20.0, -19.3, -18.7], "PW6B95-D3(BJ)": [-21.8, -20.5, -19.7, -19.1], "PBE0-D3(BJ)": [-22.5, -21.1, -20.2, -19.5], "r²SCAN-D4": [-23.4, -21.8, -20.7, -20.0], "range": [2.3, 1.8, 1.4, 1.3]}, "ωB97M-V_log10_chance_per_collision": [-11.5, -10.4, -9.7, -9.2], "ωB97M-V_limited_at_300_°C_by": "a saddle", "ωB97M-V_tunnelling_factor_at_the_highest_saddle": [1.0, 1.0, 1.0, 1.0]}, "run_times": ["search over shapes, conformers and spins, with the learned potential OrbMol-v2 (35 atoms): 163 s on 16 vCPUs (AMD EPYC).", "ωB97X-D3(BJ) relaxations and vibrations, and single points in four functionals, in PySCF, 2 runs (18 to 35 atoms): 1,150 to 6,096 s each on 16 vCPUs (AMD EPYC).", "search over shapes, conformers and spins, with the learned potential OrbMol-v2, 3 runs (5 to 22 atoms): 10 to 119 s each on 4 vCPUs (AMD EPYC, Intel Xeon).", "ωB97X-D3(BJ) relaxations and vibrations, and single points in four functionals, in PySCF, 2 runs (5 to 22 atoms): 105 to 3,801 s each on 8 vCPUs (AMD EPYC).", "search for a reaction's path, with the learned potential OrbMol-v2, 2 runs (40 atoms): 3,144 to 7,226 s each on 16 vCPUs (AMD EPYC).", "ωB97X-D3(BJ) saddle search and vibrations, and single points in four functionals, in PySCF, 2 runs (40 atoms): 11,762 to 12,916 s each on 32 vCPUs (AMD EPYC).", "ωB97X-D3(BJ) relaxation of a complex, its vibrations, and single points in four functionals, in PySCF, 2 runs (40 atoms): 15,160 to 20,035 s each on 32 vCPUs (AMD EPYC)."]}